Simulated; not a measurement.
{"formula": "Ba3LuYS6", "space_group": "R-3c", "property": "orbital make-up of the electronic states", "method": {"name": "r²SCAN+rVV10, with Löwdin's projections of the states", "program": "our DFT code", "known_error": "In our tests on 61 crystals, our DFT code and VASP agreed within 0.05 eV on a centre and 1 point on a share nine times in ten, but another choice of orbitals often changes a share by 10 to 60% of itself, and typically moves a centre by 0.1 eV, or by 0.3 for an early metal's d and 0.7 for a metal's p."}, "notes": ["Our DFT code projects the states on free atoms' orbitals, made orthogonal by Löwdin's method, and our own script averages over energy, so counts and shares are approximate.", "A shell's centre is the mean energy of the middle 80% of its filled states, over all its element's atoms, and its marks are the means around their 10% and 90% points. Its count includes its share of the bonds, so a formally empty shell has one too.", "Energies are from the valence-band top, and states are counted down to −12 eV, or −17 for Ba 5p, Lu 5d, Y 4d and S 3p. A shell may have gaps between its marks, so its centre is a mean and needn't be a level. Weight in a distant band can pull a mark far out, and the centre too.", "The shares of the highest filled and the lowest empty state are means over any states that are degenerate with them. Those within 0.3 eV can differ, since a flatter band nearby can outweigh that state.", "The rest of the states lies in shells that aren't named, such as most elements' outer s, or in no orbital, as between the atoms. Most metals' empty p shells aren't projected on, so their neighbours' counts and shares take in part of that weight.", "The empty d shell of Ba is projected on for the shares, and not for the counts.", "The d shells of Ba, Lu and Y are wide enough to take in part of the neighbours' states, so their weight in the filled states can be too high.", "r²SCAN puts Lu's filled 4f levels too high, so their centre is too shallow.", "These states are calculated without spin–orbit coupling, which would split Ba 5p and Lu 4f.", "The remaining notes are on the crystal's structure and ground state.", "The gap in r²SCAN+rVV10 is typically 20 to 30% too narrow, by our tests."], "structure": {"cell": {"a": 12.149, "c": 13.929}, "sites": [["Ba", "18e", 0.3776, 0, 0.25], ["Lu", "6b", 0, 0, 0], ["Y", "6a", 0, 0, 0.25], ["S", "36f", 0.0245, 0.1821, 0.3822]], "relaxed_in": "r²SCAN+rVV10", "starting_structure": "a guess, made by putting other elements into another crystal's structure, and relaxing or resizing it with learned potentials"}, "values": {"filled_shells": {"Ba 5p": {"electrons_per_atom": 6.0, "centre_eV": -11.82, "lower_mark_eV": -12.5, "upper_mark_eV": -10.7}, "Lu 5d": {"electrons_per_atom": 2.1, "centre_eV": null, "lower_mark_eV": null, "upper_mark_eV": -1.1}, "Lu 4f": {"electrons_per_atom": 14.0, "centre_eV": -3.21, "lower_mark_eV": -3.2, "upper_mark_eV": -3.2}, "Y 4d": {"electrons_per_atom": 1.8, "centre_eV": null, "lower_mark_eV": null, "upper_mark_eV": -0.8}, "S 3p": {"electrons_per_atom": 5.1, "centre_eV": -1.45, "lower_mark_eV": -2.7, "upper_mark_eV": -0.3}}, "shares_within_0.3_eV_of_the_valence_band_top_percent": {"S 3p": 91, "Ba 5d": 4, "Y 4d": 2, "Lu 4f": 1, "Lu 5d": 1, "the rest": 3}, "shares_within_0.3_eV_of_the_conduction_band_bottom_percent": {"Y 4d": 38, "Ba 5d": 23, "Lu 5d": 22, "S 3p": 7, "the rest": 10}, "shares_of_the_highest_filled_state_percent": {"S 3p": 96, "Lu 4f": 1, "Ba 5d": 1, "the rest": 2}, "shares_of_the_lowest_empty_state_percent": {"Y 4d": 37, "Lu 5d": 24, "Ba 5d": 22, "S 3p": 5, "the rest": 12}}, "ground_state": {"method": "r²SCAN+rVV10", "program": "our DFT code", "energy_above_hull_meV_per_atom": 0, "magnetic_order": "none"}, "notes_on_the_results": {"notes": ["Part of Lu 5d lies far down, among the s bands, which pull its lower mark down to −11.4 eV, and can pull its centre too, which comes out at −3.64 eV, so neither is given as a value.", "Part of Y 4d lies far down, among the s bands, which pull its lower mark down to −11.1 eV, and can pull its centre too, which comes out at −2.85 eV, so neither is given as a value.", "The highest energy at which Ba 5p holds most of the states is −11.39 eV, with no empty range between that and the next filled states."]}, "run_times": {"this_property": ["Our DFT code, r²SCAN+rVV10 single point with density of states, 2 runs (22 atoms, 3×3×3 k-mesh, 7×7×7 k-mesh for the density of states): 40 to 61 s each on 16 vCPUs (Intel Xeon).", "Of these, the runs added for the analysis of the shells (methods run: r²SCAN+rVV10) used 11 vCPU-minutes.", "Of these, the runs added for the analysis of the band edges (methods run: r²SCAN+rVV10) used 16 vCPU-minutes.", "A calculation may also rest on runs that weren't added for it."]}}